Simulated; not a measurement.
{"formula": "EuCrH5", "space_group": "Pnma", "property": "orbital make-up of the electronic states", "method": {"name": "r²SCAN, with Löwdin's projections of the states", "program": "our DFT code", "known_error": "In our tests on 61 crystals, our DFT code and VASP agreed within 0.05 eV on a centre and 1 point on a share nine times in ten, but another choice of orbitals often changes a share by 10 to 60% of itself, and typically moves a centre by 0.1 eV, or by 0.3 for an early metal's d and 0.7 for a metal's p."}, "notes": ["Our DFT code projects the states on free atoms' orbitals, made orthogonal by Löwdin's method, and our own script averages over energy, so counts and shares are approximate.", "A shell's centre is the mean energy of the middle 80% of its filled states, over all its element's atoms, and its marks are the means around their 10% and 90% points. Its count includes its share of the bonds, so a formally empty shell has one too.", "Energies are from the Fermi level, and states are counted down to −12 eV, or −17 for Eu 5d and Cr 3d. A shell may have gaps between its marks, so its centre is a mean and needn't be a level. Weight in a distant band can pull a mark far out, and the centre too.", "Densities of states are of both spins, and are converged to about 5%, except beside narrow peaks and in dips. Those at the Fermi level are averaged over about 0.1 eV, so beside a steep edge they take in its tail.", "The rest of the states lies in shells that aren't named, such as most elements' outer s, or in no orbital, as between the atoms. Most metals' empty p shells aren't projected on, so their neighbours' counts and shares take in part of that weight.", "The d shell of Eu is wide enough to take in part of the neighbours' states, so its weight in the filled states and at the Fermi level can be too high.", "These states are calculated without spin–orbit coupling, which would split Eu 4f.", "The remaining notes are on the crystal's structure and ground state.", "r²SCAN can make the volume of a compound of divalent Eu 5% too small.", "r²SCAN can give a metal moments that are too large, or that the real one lacks, and can choose the wrong order."], "caution": "The crystal's structure or ground state is in some doubt; see the notes after the results.", "values": {"filled_shells": {"Eu 5d": {"electrons_per_atom": 1.5, "centre_eV": -4.7, "lower_mark_eV": -6.9, "upper_mark_eV": -1.7}, "Eu 4f": {"electrons_per_atom": 6.8, "centre_eV": -0.27, "lower_mark_eV": -0.4, "upper_mark_eV": -0.2}, "Cr 3d": {"electrons_per_atom": 4.9, "centre_eV": -3.08, "lower_mark_eV": -5.3, "upper_mark_eV": -1.2}, "H 1s": {"electrons_per_atom": 1.1, "centre_eV": -4.98, "lower_mark_eV": -7.3, "upper_mark_eV": -3.4}}, "states_at_the_fermi_level_per_eV_per_atom": 0.1, "mean_states_per_eV_per_atom_in_ranges_from_the_fermi_level": {"−1.5 to 0 eV": 0.73, "−0.3 to 0 eV": 2.17, "0 to 0.3 eV": 0.1, "0 to 1.5 eV": 0.26}, "shares_at_the_fermi_level_percent": {"Eu 4f": 65, "Cr 3d": 22, "Eu 5d": 7, "H 1s": 5, "the rest": 1}, "states_at_the_fermi_level_per_eV_per_atom_of_its_element": {"Eu 5d": 0.049, "Eu 4f": 0.46, "Cr 3d": 0.16, "H 1s": 0.007}}, "structure": {"cell": {"a": 4.509, "b": 4.806, "c": 11.991}, "sites": [["Eu", "4c", 0.2317, 0.25, 0.1], ["Cr", "4c", 0.2212, 0.25, 0.827], ["H", "4c", 0.4213, 0.25, 0.5901], ["H", "8d", -0.0048, 0.5252, 0.2532], ["H", "8d", 0.1894, 0.5007, 0.423]], "relaxed_in": "r²SCAN", "starting_structure": "a guess, made by putting other elements into another crystal's structure, and relaxing or resizing it with learned potentials"}, "ground_state": {"method": "r²SCAN", "program": "our DFT code", "energy_above_hull_meV_per_atom": 0, "magnetic_order": "ferrimagnetic", "kind_of_order_is_decided_in_this_method": false}, "notes_on_the_results": {"notes": ["Within 1.5 eV of the Fermi level the density of states, per eV and atom and averaged over about 0.1 eV, is highest (3.75) at −0.25 eV. It stays above half of that from −0.42 to −0.12 eV. Within 1.5 eV of the Fermi level it is lowest (0.052) at −0.70 eV.", "The remaining notes are on the crystal's structure and ground state.", "The magnetic order is undecided, since the lowest states are too close to rank with confidence.", "r²SCAN puts europium's filled 4f states too high, which often closes a gap, and then makes its magnetic order unreliable. In that functional the crystal's electrons nearly fill whole bands, so the real one may well be a semiconductor."]}, "run_times": {"this_property": ["Our DFT code, r²SCAN single point with density of states (28 atoms, 192 k-points, 1,260-point k-mesh for the density of states, spin-polarised): 3.6 min on 16 vCPUs (Intel Xeon)."]}}